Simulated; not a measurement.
{"series": "The 180° wall on (010), with the tetragonal pattern reversed and the polar layers in register, which is locally Pbca, moving so that the threefold oxygens pass through the cations' plane, into the next tetrahedron along c, with Al in place of a cation paired with a vacancy of O, with a charge of +1, at (0, 0, 0) and (−0.25, −0.25, −0.25) of the non-polar parent's cell, in a supercell of 168 sites", "what_changes": "the crystal", "about": "These values are gathered from the members' own records, and the series may have further members that aren't given here. A pair of members is compared in the methods that have both. The methods disagree on it if two put it in opposite orders, each by more than any stated margin, and it's otherwise too close to tell if one is within that margin. Signs are counted likewise. A percentage is null where the mean size is within the margin. Agreement between methods doesn't show that they're right.", "quantities": [{"quantity": "the defect's binding energy to the wall, in eV", "methods_and_checks": ["Plane-wave PAW DFT at 0 K in the DFT code. The structures are r²SCAN+rVV10's, and the other methods are single points on those, scaled to their own lattices. No measured binding energy was found. In cells of 1.5 to 2.25 times the area, those of 54 cases in wurtzites changed on average by 7% of their mean size (one more took another form), three in PbTiO₃ by 27% and nine in HfO₂ by 23%."], "members": [{"member": "HfO₂", "note": "Deep in A the defect shifted 1 of the rows beside it by over a third of a reversal. In 3 of the 6 relaxed structures, which are marked below, a host atom lies over 1 Å from its place in the clean cell, so the defect has changed its form there. Any value that rests on them includes that change, which in so narrow a cell can take in a whole layer of oxygen. Such a layer can be half reversed, so the wall's stated distances are then only nominal, a lower form at one place may have been refused as another's, and one step's barrier isn't like for like with other defects'. Beside the wall the search also found a form that is 0.55 eV under the lowest place in r²SCAN+rVV10. It isn't counted, since an atom had hopped or too much of the host had moved.", "r²SCAN+rVV10": -0.068, "r²SCAN": -0.069, "PBEsol": -0.061, "LDA": -0.06, "HSE06": -0.069}, {"member": "ZrO₂", "note": "Deep in A the defect shifted 1 of the rows beside it by over a third of a reversal. In 4 of the 6 relaxed structures, which are marked below, a host atom lies over 1 Å from its place in the clean cell, so the defect has changed its form there. Any value that rests on them includes that change, which in so narrow a cell can take in a whole layer of oxygen. Such a layer can be half reversed, so the wall's stated distances are then only nominal, a lower form at one place may have been refused as another's, and one step's barrier isn't like for like with other defects'. Beside the wall the search also found a form that is 0.24 eV under the lowest place in r²SCAN+rVV10. It isn't counted, since an atom had hopped or too much of the host had moved.", "r²SCAN+rVV10": -0.083, "r²SCAN": -0.084, "PBEsol": -0.072, "LDA": -0.072, "HSE06": -0.083}], "agreement": {"margin": 0.02, "all methods": {"on_each_member's_sign": {"agree": 2, "disagree": 0}, "on_each_pair's_order": {"agree": 0, "disagree": 0, "too_close_to_tell": 1}}, "r²SCAN against r²SCAN+rVV10": {"on_each_member's_sign": {"agree": 2, "disagree": 0}, "on_each_pair's_order": {"agree": 0, "disagree": 0, "too_close_to_tell": 1}, "mean_difference": -0.001, "mean_absolute_difference_as_percent_of_the_mean_size": 1.3, "mean_absolute_difference_in_changes_between_members_as_percent_of_their_mean_size": null}, "PBEsol against r²SCAN+rVV10": {"on_each_member's_sign": {"agree": 2, "disagree": 0}, "on_each_pair's_order": {"agree": 0, "disagree": 0, "too_close_to_tell": 1}, "mean_difference": 0.009, "mean_absolute_difference_as_percent_of_the_mean_size": 11.9, "mean_absolute_difference_in_changes_between_members_as_percent_of_their_mean_size": null}, "LDA against r²SCAN+rVV10": {"on_each_member's_sign": {"agree": 2, "disagree": 0}, "on_each_pair's_order": {"agree": 0, "disagree": 0, "too_close_to_tell": 1}, "mean_difference": 0.0095, "mean_absolute_difference_as_percent_of_the_mean_size": 12.6, "mean_absolute_difference_in_changes_between_members_as_percent_of_their_mean_size": null}, "HSE06 against r²SCAN+rVV10": {"on_each_member's_sign": {"agree": 2, "disagree": 0}, "on_each_pair's_order": {"agree": 0, "disagree": 0, "too_close_to_tell": 1}, "mean_difference": -0.0005, "mean_absolute_difference_as_percent_of_the_mean_size": 0.7, "mean_absolute_difference_in_changes_between_members_as_percent_of_their_mean_size": null}}}, {"quantity": "the barrier of the step through the defect, as the mean of its two directions, less the clean wall's, in eV", "methods_and_checks": ["Plane-wave PAW DFT at 0 K in the DFT code. The structures are r²SCAN+rVV10's, and the other methods are single points on those, scaled to their own lattices. These barriers are for a periodic cell, and none has been checked against a measurement. In AlN eight defects' effects on one changed by 100% of their mean size, on average, in a cell of twice the area."], "members": [{"member": "HfO₂", "note": "Deep in A the defect shifted 1 of the rows beside it by over a third of a reversal. In 3 of the 6 relaxed structures, which are marked below, a host atom lies over 1 Å from its place in the clean cell, so the defect has changed its form there. Any value that rests on them includes that change, which in so narrow a cell can take in a whole layer of oxygen. Such a layer can be half reversed, so the wall's stated distances are then only nominal, a lower form at one place may have been refused as another's, and one step's barrier isn't like for like with other defects'. Beside the wall the search also found a form that is 0.55 eV under the lowest place in r²SCAN+rVV10. It isn't counted, since an atom had hopped or too much of the host had moved. Switching carries one part of the defect along, and a wall that leaves it behind wasn't calculated.", "r²SCAN+rVV10": 0.032, "r²SCAN": 0.006, "PBEsol": -0.011, "LDA": 0.006, "HSE06": -0.014}, {"member": "ZrO₂", "note": "Deep in A the defect shifted 1 of the rows beside it by over a third of a reversal. In 4 of the 6 relaxed structures, which are marked below, a host atom lies over 1 Å from its place in the clean cell, so the defect has changed its form there. Any value that rests on them includes that change, which in so narrow a cell can take in a whole layer of oxygen. Such a layer can be half reversed, so the wall's stated distances are then only nominal, a lower form at one place may have been refused as another's, and one step's barrier isn't like for like with other defects'. Beside the wall the search also found a form that is 0.24 eV under the lowest place in r²SCAN+rVV10. It isn't counted, since an atom had hopped or too much of the host had moved. Switching carries one part of the defect along, and a wall that leaves it behind wasn't calculated.", "r²SCAN+rVV10": -0.052, "r²SCAN": -0.166, "PBEsol": -0.146, "LDA": -0.016, "HSE06": -0.251}], "agreement": {"margin": 0.02, "all methods": {"on_each_member's_sign": {"agree": 0, "disagree": 0, "too_close_to_tell": 2}, "on_each_pair's_order": {"agree": 1, "disagree": 0}}, "r²SCAN against r²SCAN+rVV10": {"on_each_member's_sign": {"agree": 1, "disagree": 0, "too_close_to_tell": 1}, "on_each_pair's_order": {"agree": 1, "disagree": 0}, "mean_difference": -0.07, "mean_absolute_difference_as_percent_of_the_mean_size": 166.7, "mean_absolute_difference_in_changes_between_members_as_percent_of_their_mean_size": 104.8}, "PBEsol against r²SCAN+rVV10": {"on_each_member's_sign": {"agree": 1, "disagree": 0, "too_close_to_tell": 1}, "on_each_pair's_order": {"agree": 1, "disagree": 0}, "mean_difference": -0.0685, "mean_absolute_difference_as_percent_of_the_mean_size": 163.1, "mean_absolute_difference_in_changes_between_members_as_percent_of_their_mean_size": 60.7}, "LDA against r²SCAN+rVV10": {"on_each_member's_sign": {"agree": 0, "disagree": 0, "too_close_to_tell": 2}, "on_each_pair's_order": {"agree": 1, "disagree": 0}, "mean_difference": 0.005, "mean_absolute_difference_as_percent_of_the_mean_size": 73.8, "mean_absolute_difference_in_changes_between_members_as_percent_of_their_mean_size": 73.8}, "HSE06 against r²SCAN+rVV10": {"on_each_member's_sign": {"agree": 1, "disagree": 0, "too_close_to_tell": 1}, "on_each_pair's_order": {"agree": 1, "disagree": 0}, "mean_difference": -0.122, "mean_absolute_difference_as_percent_of_the_mean_size": 291.7, "mean_absolute_difference_in_changes_between_members_as_percent_of_their_mean_size": 182.1}}}, {"quantity": "the highest climb to pass the defect, in the harder direction, less the clean wall's barrier, in eV", "methods_and_checks": ["Plane-wave PAW DFT at 0 K in the DFT code. The structures are r²SCAN+rVV10's, and the other methods are single points on those, scaled to their own lattices. These barriers are for a periodic cell, and none has been checked against a measurement. In AlN eight defects' effects on one changed by 100% of their mean size, on average, in a cell of twice the area."], "members": [{"member": "HfO₂", "note": "Deep in A the defect shifted 1 of the rows beside it by over a third of a reversal. In 3 of the 6 relaxed structures, which are marked below, a host atom lies over 1 Å from its place in the clean cell, so the defect has changed its form there. Any value that rests on them includes that change, which in so narrow a cell can take in a whole layer of oxygen. Such a layer can be half reversed, so the wall's stated distances are then only nominal, a lower form at one place may have been refused as another's, and one step's barrier isn't like for like with other defects'. Beside the wall the search also found a form that is 0.55 eV under the lowest place in r²SCAN+rVV10. It isn't counted, since an atom had hopped or too much of the host had moved. Switching carries one part of the defect along, and a wall that leaves it behind wasn't calculated.", "r²SCAN+rVV10": 0.535, "r²SCAN": 0.494, "PBEsol": 0.406, "LDA": 0.418, "HSE06": 0.436}, {"member": "ZrO₂", "note": "Deep in A the defect shifted 1 of the rows beside it by over a third of a reversal. In 4 of the 6 relaxed structures, which are marked below, a host atom lies over 1 Å from its place in the clean cell, so the defect has changed its form there. Any value that rests on them includes that change, which in so narrow a cell can take in a whole layer of oxygen. Such a layer can be half reversed, so the wall's stated distances are then only nominal, a lower form at one place may have been refused as another's, and one step's barrier isn't like for like with other defects'. Beside the wall the search also found a form that is 0.24 eV under the lowest place in r²SCAN+rVV10. It isn't counted, since an atom had hopped or too much of the host had moved. Switching carries one part of the defect along, and a wall that leaves it behind wasn't calculated.", "r²SCAN+rVV10": 0.749, "r²SCAN": 0.749, "PBEsol": 0.628, "LDA": 0.588, "HSE06": 0.721}], "agreement": {"margin": 0.02, "all methods": {"on_each_member's_sign": {"agree": 2, "disagree": 0}, "on_each_pair's_order": {"agree": 1, "disagree": 0}}, "r²SCAN against r²SCAN+rVV10": {"on_each_member's_sign": {"agree": 2, "disagree": 0}, "on_each_pair's_order": {"agree": 1, "disagree": 0}, "mean_difference": -0.0205, "mean_absolute_difference_as_percent_of_the_mean_size": 3.2, "mean_absolute_difference_in_changes_between_members_as_percent_of_their_mean_size": 19.2}, "PBEsol against r²SCAN+rVV10": {"on_each_member's_sign": {"agree": 2, "disagree": 0}, "on_each_pair's_order": {"agree": 1, "disagree": 0}, "mean_difference": -0.125, "mean_absolute_difference_as_percent_of_the_mean_size": 19.5, "mean_absolute_difference_in_changes_between_members_as_percent_of_their_mean_size": 3.7}, "LDA against r²SCAN+rVV10": {"on_each_member's_sign": {"agree": 2, "disagree": 0}, "on_each_pair's_order": {"agree": 1, "disagree": 0}, "mean_difference": -0.139, "mean_absolute_difference_as_percent_of_the_mean_size": 21.7, "mean_absolute_difference_in_changes_between_members_as_percent_of_their_mean_size": 20.6}, "HSE06 against r²SCAN+rVV10": {"on_each_member's_sign": {"agree": 2, "disagree": 0}, "on_each_pair's_order": {"agree": 1, "disagree": 0}, "mean_difference": -0.0635, "mean_absolute_difference_as_percent_of_the_mean_size": 9.9, "mean_absolute_difference_in_changes_between_members_as_percent_of_their_mean_size": 33.2}}}]}